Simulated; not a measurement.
{"reaction": "MoO2Br2 + SiH3N(CH3)2 → MoO(N(CH3)2)(SiH3O)Br2", "what": "Addition in the gas: the Si–N(CH3)2 bond of SiH3N(CH3)2 adds across Mo=O, with N(CH3)2 going to Mo.", "about": "One reaction of two uncharged molecules in the gas. The first is a precursor for atomic layer or chemical vapour deposition, a fragment of one or the product of its earlier exchanges, and the other a co-reactant, etchant, by-product or radical that it may meet. Such reactions run where doses overlap, and are only analogues of those on a surface. The reaction was listed by rule, so the same pair may react faster in another way, and its molecules may never have been made. Each is taken as a monomer, though some, such as BH3 and many of Al's, dimerise. Formulas show which atoms are joined, and no multiple bonds.", "method": {"program": "PySCF 2.15.1, in Gaussian basis sets with density fitting. Elements beyond Kr have scalar-relativistic core potentials, and lighter ones no relativity.", "search": "The learned potential OrbMol-v2 searched each molecule's shapes, conformers and spins. It sought the path from random guesses with the bonds half made, and by drawing the free molecules together, and followed each saddle down on both sides. Isomers of one complex are taken to interconvert freely.", "structures": "The lowest few forms of each molecule and the lowest path's saddles were relaxed in ωB97X-D3(BJ), in def2-TZVP with def2-SVP on C and H. So were that path's intermediates, and the reactants' complex and the deepest one where the potential binds them by over 34 kJ/mol, in one whole spin. That functional also gave the harmonic vibrations (by finite differences), the dipoles, the Mayer bond orders and the Hirshfeld charges, whose free atoms are spherical, spin-restricted Hartree–Fock ones.", "energies": "Single points on those structures in def2-TZVPD, with no counterpoise correction. ωB97M-V is the main method, and each molecule has the spin that is lowest in it. Open shells are unrestricted, and so is a singlet saddle, pair's complex or molecule with a partly filled d shell, where ωB97X-D3(BJ) finds that lower. Those states were tested for stability only in that functional, from which the others start. The d⁰ molecules of Cr, Ru and Os were tested too, unless a doubt says otherwise, but are taken as open shells only where all four functionals prefer that by 8 kJ/mol or more, since exact exchange favours it. Other singlet molecules are restricted and untested. r²SCAN has no exact exchange, and usually puts barriers too low. Spin–orbit coupling is left out, but for the levels of free O, OH and halogen atoms, which are from separate first-order PBE0 runs in our DFT code.", "thermal_terms": "Ideal gases at 1 bar, of rigid rotors with unscaled harmonic vibrations, each in one conformer. The entropy of modes under about 100 cm⁻¹ is damped by Grimme's formula. All the methods share these terms.", "rates": "Transition-state theory from the free reactants over each saddle, with Eckart's tunnelling. That is in series with their meeting, as hard spheres 5 Å across, and with the products' parting, by detailed balance with such a meeting (or for a single product, with its falling apart at kT/h). They're forward rates, in the limit of high pressure, with any complex in a steady state. An error of 10 kJ/mol changes one eightfold at 300 °C. The shared entropies' error can be tenfold too, and isn't in the spread."}, "known_errors": ["Against measurements on small molecules, ωB97M-V missed three of our five marks. Its reaction enthalpies are off by 7 kJ/mol on average (8%) in 27 cases with no transition metal, which passed, and by 20 (24%) in 14 with one, which missed. Its 16 rates of abstraction are off threefold on average, which passed. Its 12 other rates are off twentyfold, and their changes between like cases by 106%, which missed. The worst are its only two of transition metals: Ti(NMe2)4 with NH3 is ten million times too slow, for no known reason, and Fe(CO)4 with H2, which changes spin, 20,000 times too fast. Its 20 activation energies are off by 7 kJ/mol (42%), which missed. In that order CCSD(T), which lacks that Ti case, is off by 6%, 16%, elevenfold, eightfold and 21%. Four more cases have no calculated rate. Nearly all the rates are of silanes and germanes, and none is of Mo, W, Ru, Rh or Ir, nor of an exchange between centres, a silylation, an addition to an oxo or a transfer of O.", "In 47 random cases with a rate, most of them small, a separate search from other random starts gave one over ten times higher in 1 (2%), by 300,000 times, and over ten times lower in 2.", "DFT refines only the potential's lowest saddle for a stage, unless that fails. "], "molecules": {"MoO2Br2": {"spin": "singlet", "charges_e": ["Mo +0.83"], "dipole_D": 1.25, "symmetry_number": 2}, "SiH3N(CH3)2": {"spin": "singlet", "reacting_bonds": ["Si–N 1.72 Å, order 1.11"], "charges_e": ["Si +0.34"], "dipole_D": 1.06, "symmetry_number": 1}, "MoO(N(CH3)2)(SiH3O)Br2": {"spin": "singlet", "reacting_bonds": ["Mo–N 1.87 Å, order 1.25", "Si–O 1.65 Å, order 1.00"], "charges_e": ["Mo +0.83", "Si +0.35"], "dipole_D": 4.7, "symmetry_number": 1}}, "the_parted_bond_in_the_product": "Si–N 4.51 Å, order 0.00", "reaction_enthalpy_at_298_K_kJ_mol": {"ωB97M-V": -82.3, "PW6B95-D3(BJ)": -87.1, "PBE0-D3(BJ)": -87.5, "r²SCAN-D4": -89.4, "range": "7.1 kJ/mol, 8% of their mean size", "signs": "agree"}, "of_which_zero_point_kJ_mol": 4.8, "reaction_entropy_at_298_K_J_mol_K": -173.6, "ωB97M-V_reaction_free_energy_at_1_bar_kJ_mol": {"100 °C": -16.3, "200 °C": 2.5, "300 °C": 21.4, "400 °C": 40.2}, "paths": [{"whole_spin": "singlet", "tries": 128, "path": "The lowest found. A lower one may exist.", "stages": [{"saddle_between": "the reactants' complex and the product, by descents on the potential, whose saddle is like this one", "imaginary_mode_cm-1": "182i", "enthalpy_over_the_free_reactants_at_298_K_kJ_mol": {"ωB97M-V": 15.8, "PW6B95-D3(BJ)": 8.4, "PBE0-D3(BJ)": 9.1, "r²SCAN-D4": 8.2, "range": "7.6 kJ/mol, 73% of their mean size", "signs": "agree"}, "of_which_zero_point_kJ_mol": 8.7, "entropy_at_298_K_J_mol_K": -209.7, "parting": ["Si–N 2.00 Å, order 0.57"], "forming": ["Mo–N 2.15 Å, order 0.63", "Si–O 1.83 Å, order 0.66"], "charge_on_the_first_reactants_atoms_e": -0.02, "structure_Å": "Mo 0.00 0.00 0.00; Br -1.45 -0.26 -1.90; Br -1.49 -1.38 1.38; O -0.17 1.50 0.63; O 1.57 -0.01 -0.84; C 1.43 -0.45 2.76; H 0.64 -1.01 3.28; H 1.25 0.63 2.87; H 2.40 -0.70 3.22; N 1.49 -0.80 1.34; C 1.66 -2.25 1.17; H 0.86 -2.81 1.66; H 2.63 -2.55 1.60; H 1.68 -2.51 0.10; Si 2.96 0.13 0.35; H 2.77 1.41 1.08; H 3.91 -0.77 1.07; H 3.83 0.47 -0.82"}], "lowest_complexes_found": [{"what": "the reactants' complex", "enthalpy_over_the_free_reactants_at_298_K_kJ_mol": {"ωB97M-V": -58.1, "PW6B95-D3(BJ)": -54.8, "PBE0-D3(BJ)": -53.2, "r²SCAN-D4": -49.0, "range": "9.1 kJ/mol, 17% of their mean size", "signs": "agree"}, "entropy_at_298_K_J_mol_K": -198.7, "parting": ["Si–N 1.81 Å, order 0.80"], "forming": ["Mo–N 2.31 Å, order 0.42", "Si–O 3.44 Å, order 0.00"], "charge_on_the_first_reactants_atoms_e": -0.19}]}], "rates": {"°C": [100, 200, 300, 400], "log10_rate_constant_cm3_per_molecule_and_s": {"ωB97M-V": [-19.6, -19.0, -18.5, -18.2], "PW6B95-D3(BJ)": [-18.6, -18.1, -17.8, -17.6], "PBE0-D3(BJ)": [-18.7, -18.2, -17.9, -17.7], "r²SCAN-D4": [-18.5, -18.1, -17.8, -17.6], "range": [1.1, 0.9, 0.7, 0.6]}, "ωB97M-V_log10_chance_per_collision": [-10.1, -9.5, -9.1, -8.8], "ωB97M-V_limited_at_300_°C_by": "a saddle", "ωB97M-V_tunnelling_factor_at_the_highest_saddle": [1.0, 1.0, 1.0, 1.0]}, "doubts": ["A single product has to lose its energy in collisions, so at a reactor's low pressure the rate can be far lower, or the product may fall apart in another way."], "run_times": ["search over shapes, conformers and spins, with the learned potential OrbMol-v2, 3 runs (5 to 18 atoms): 17 to 116 s each on 4 vCPUs (AMD EPYC).", "ωB97X-D3(BJ) relaxations and vibrations, and single points in four functionals, in PySCF (5 atoms): 280 s on 8 vCPUs (AMD EPYC).", "ωB97X-D3(BJ) relaxations and vibrations, and single points in four functionals, in PySCF (13 atoms): 245 s on 4 vCPUs (AMD EPYC).", "ωB97X-D3(BJ) relaxations and vibrations, and single points in four functionals, in PySCF (18 atoms): 3,199 s on 16 vCPUs (AMD EPYC).", "search for a reaction's path, with the learned potential OrbMol-v2, 2 runs (18 atoms): 516 to 593 s each on 16 vCPUs (AMD EPYC).", "ωB97X-D3(BJ) saddle search and vibrations, and single points in four functionals, in PySCF (18 atoms): 1,618 s on 16 vCPUs (AMD EPYC).", "ωB97X-D3(BJ) relaxation of a complex, its vibrations, and single points in four functionals, in PySCF (18 atoms): 3,733 s on 16 vCPUs (AMD EPYC)."]}